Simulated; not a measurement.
{"material": "Im-3m Fe(100) on Fm-3m NaI(100)", "family": "metals on semiconductors and insulators", "design": {"substrate": "NaI", "film": "Fe", "fit": 1}, "method": "One abrupt interface between two stoichiometric slabs in vacuum, at 0 K, with the film strained to the substrate. Indices are on the axes of each space group's standard setting. Each crystal was relaxed beforehand in r²SCAN+rVV10 in VASP. The learned potential PET-MAD ranked its faces and endings, and with D3 chose the arrangement, and but for magnetic metals and some other magnets set the film's thinning and inner displacements and each slab's far face, which DFT holds as they are. r²SCAN+rVV10 in our DFT code (PAW, 480 eV, dipole correction) relaxed up to 6 Å on each side of the interface, and the same atoms of each slab alone, for up to three pairs of endings. The values are those of the pair with the highest work of separation less the cost of its two cuts, which is the potential's less what the bare slabs gain in DFT. Band edges are those of the unstrained bulk crystals in HSE06, plus any spin–orbit shift from r²SCAN in VASP, lined up by the atoms' potentials in each slab's middle, and followed to the interface along any field there.", "check_against_measurements": {"summary": "The barriers were compared with published measurements on 249 pairs, whatever face was measured and with a pair's two barriers related by its measured gap, and were 0.45 eV off for electrons and 0.53 for holes (root mean square), with the largest misses on wide gaps. Their differences between two substrates under one metal beat predicting none, though for electrons only narrowly without the gaps of over 5 eV, but those between two metals on one substrate didn't: they were 0.44 eV off against 0.38, though 70% of those measured at 0.2 eV or more had the right sign. The works were compared with those of 62 pairs, mostly from liquid drops on ceramics or glass and then raised by 28% (the median by which the solid metals' calculated surface energies exceed their liquids' measured surface tensions), and were 0.76 J/m² too high on average, most of all on nitrides, SiC and diamond, and their differences were worse than predicting none (1.04 against 0.54 J/m²). The dipole is unchecked. Where two metals' barriers were calculated to differ by 0.65 eV or more, the measured difference was typically a third of that, so a ranking of metals is the calculation's, and may not hold in real contacts. The 25 electron barriers that were calculated at 0.6 eV or less, with 1.5 eV or more for holes, were 0.5 eV too low on average. About a fifth of the library was added after this comparison: most of its magnets, ordered alloys and semimetals, every crystal of over 24 atoms, and those with Pr, Nd or a noble gas. Eleven electron barriers with those metals, seven of them Cr's, were then 0.77 eV off, or 0.43 without Cr on BN, which was 2.2 eV too low. Three more were stopped unfinished.", "properties": {"electron barrier": {"bar": "missed, with an error in a change of substrate of 0.63 eV, against a bar of 0.40 and 1.31 for predicting no change", "least_change_taken_as_resolved": "0.65 eV"}, "hole barrier": {"bar": "missed, with an error in a change of substrate of 0.80 eV, against a bar of 0.40 and 1.71 for predicting no change", "least_change_taken_as_resolved": "0.8 eV"}}, "failed": {"a barrier's change between two metals on one substrate": "an error of 0.44 eV, against a bar of 0.40 and 0.38 for predicting no change", "work of separation": "an error in a change of 1.04 J/m², against a bar of 0.45 and 0.54 for predicting no change"}}, "known_limit": "Against measurements of liquid metals on crystals with a gap, this method's works of separation did worse than predicting no change. They are those of ideal, clean faces, and can be many times the measured ones, above all on diamond, SiC and nitrides. Our DFT code often warns that a k-mesh, which is shifted off Γ, lacks the crystal's symmetry. For 107 bulk crystals with that warning, the HSE06 gaps were within 0.1 eV of VASP's. Its effect on the slabs is untested.", "warnings": ["Nothing tests how far the two crystals would react in time, or whether this interface could be grown. Other faces, endings or oxygen contents can give very different values."], "substrate": {"formula": "NaI", "space_group": "Fm-3m", "lattice_lengths_A": [6.381, 6.381, 6.381], "face": "(100)", "cells_in_the_ending": 1, "outer_planes_before_relaxing": "NaI, NaI at 3.2 Å", "on_the_relaxed_bare_face": "each element's outermost atom lies at a depth of 0.0 Å for I and 0.2 Å for Na", "hse06_gap_eV": 4.47, "r2scan_rvv10_gap_without_spin_orbit_coupling_eV": 4.49, "spin_orbit_coupling_included": true, "bare_ionisation_energy_eV": 6.14, "bare_electron_affinity_eV": 1.68}, "film": {"formula": "Fe", "space_group": "Im-3m", "lattice_lengths_A": [2.855, 2.855, 2.855], "face": "(100)", "cells_in_the_ending": 1, "outer_planes_before_relaxing": "Fe, Fe at 1.4 Å, Fe at 2.9 Å", "note": "The lattice lengths are the unstrained crystal's, and the bare levels the strained film's.", "bare_work_function_eV": 3.82}, "fit": "5 cells of Fe(100) on 2 of NaI(100), with [012] along [001], in 40.7 Å² and 69 atoms; the film is strained by −0.1% and −0.1% in the plane and +0.1% along its normal", "values": {"electron_barrier_eV": 1.27, "hole_barrier_eV": 3.2, "work_of_separation_J_per_m2": 0.45, "shortest_distance_across_A": 3.09, "interface_dipole_eV": 0.88}, "standard_errors": {}, "definitions": {"electron_barrier_eV": "The substrate's conduction edge less the Fermi level.", "hole_barrier_eV": "The Fermi level less the substrate's valence edge.", "work_of_separation_J_per_m2": "The energy to part the interface into two relaxed slabs, with the film still strained.", "shortest_distance_across_A": "The shortest distance between an atom of the substrate and one of the film.", "interface_dipole_eV": "How far joining raises the film's levels against the substrate's, from where a common vacuum level puts them."}, "search": ["the learned potential PET-MAD, with D3's dispersion, relaxed 32 placings, and has a work of separation of 0.66 J/m² for this one", "NaI ends, before relaxing and in one cell of its face, in NaI, NaI at 3.2 Å", "the potential has no spin, and was given Cr in place of Fe", "in the search, ferromagnetic Fe kept its bulk's structure throughout"], "other_endings": [], "bonding": "shortest distance across 3.09 Å (Fe–Na, the film's atom first); contacts within 1.17 times their covalent radii and 0.7 Å of both atoms' shortest: Fe–Na 12.3 per nm² at 3.09–3.45 Å", "structure": {"cell_A": [[4.512, 4.512, 0.0], [-4.512, 4.512, 0.0], [0.0, 0.0, 43.2]], "symbols": "Na I Na I Na I Na I Na I Na I Na I Na I Na I Na I Na I Na I Fe Fe Fe Fe Fe Fe Fe Fe Fe Fe Fe Fe Fe Fe Fe Fe Fe Fe Fe Fe Fe Fe Fe Fe Fe Fe Fe Fe Fe Fe Fe Fe Fe Fe Fe Fe Fe Fe Fe Fe Fe Fe Fe Fe Fe", "substrate_atoms": 24, "positions_from_the_learned_potential_A": [[-2.25, 6.77, 6.75], [-4.51, 4.51, 6.58], [-4.5, 4.52, 9.79], [-2.25, 6.77, 9.85], [2.26, 2.26, 13.01], [0.0, 0.0, 13.01], [0.0, 0.0, 16.2], [2.26, 2.26, 16.2], [2.25, 2.26, 19.26], [4.51, 4.51, 19.36], [-4.42, 4.57, 22.34], [2.3, 2.34, 22.81], [-2.25, 2.26, 6.75], [0.01, 4.51, 6.58], [0.01, 4.52, 9.79], [-2.25, 2.26, 9.85], [-2.26, 2.26, 13.01], [0.0, 4.51, 13.01], [0.0, 4.51, 16.2], [-2.26, 2.26, 16.2], [2.25, 6.76, 19.26], [-0.01, 4.51, 19.55], [-0.0, 4.54, 22.64], [-2.22, 2.26, 22.82], [0.01, 0.02, 36.62], [0.91, 7.24, 35.19], [0.01, 0.02, 33.77], [0.91, 7.24, 32.34], [0.01, 0.02, 30.91], [0.91, 7.24, 29.48], [0.01, 0.02, 28.05], [0.91, 7.24, 26.62], [0.01, 0.02, 25.2], [-1.79, 3.63, 36.62], [-0.89, 1.83, 35.19], [-1.79, 3.63, 33.77], [-0.89, 1.83, 32.34], [-1.79, 3.63, 30.91], [-0.89, 1.83, 29.48], [-1.79, 3.63, 28.05], [-0.89, 1.83, 26.62], [-1.79, 3.63, 25.2], [-0.89, 6.34, 36.62], [0.01, 4.53, 35.19], [-0.89, 6.34, 33.77], [0.01, 4.53, 32.34], [-0.89, 6.34, 30.91], [0.01, 4.53, 29.48], [-0.89, 6.34, 28.05], [0.01, 4.53, 26.62], [-0.89, 6.34, 25.2], [1.82, 5.43, 36.62], [2.72, 3.63, 35.19], [1.82, 5.43, 33.77], [2.72, 3.63, 32.34], [1.82, 5.43, 30.91], [2.72, 3.63, 29.48], [1.82, 5.43, 28.05], [2.72, 3.63, 26.62], [1.82, 5.43, 25.2], [0.91, 2.73, 36.62], [-2.7, 5.43, 35.19], [0.91, 2.73, 33.77], [-2.7, 5.43, 32.34], [0.91, 2.73, 30.91], [-2.7, 5.43, 29.48], [0.91, 2.73, 28.05], [-2.7, 5.43, 26.62], [0.91, 2.73, 25.2]], "relaxed_positions_A": [[-2.25, 6.77, 6.75], [-4.51, 4.51, 6.58], [-4.5, 4.52, 9.79], [-2.25, 6.77, 9.85], [2.26, 2.26, 13.01], [0.0, 0.0, 13.01], [0.0, 0.0, 16.2], [2.26, 2.26, 16.2], [2.26, 2.26, 19.39], [4.52, 4.51, 19.38], [-4.51, 4.51, 22.54], [2.26, 2.26, 22.58], [-2.25, 2.26, 6.75], [0.01, 4.51, 6.58], [0.01, 4.52, 9.79], [-2.25, 2.26, 9.85], [-2.26, 2.26, 13.01], [0.0, 4.51, 13.01], [0.0, 4.51, 16.2], [-2.26, 2.26, 16.2], [2.26, 6.77, 19.39], [0.0, 4.51, 19.43], [0.01, 4.51, 22.71], [-2.25, 2.26, 22.58], [-0.0, 0.01, 36.88], [0.9, 7.23, 35.45], [-0.0, 0.01, 34.02], [0.9, 7.23, 32.59], [-0.0, 0.01, 31.17], [0.9, 7.23, 29.74], [-0.0, 0.01, 28.32], [0.9, 7.21, 26.87], [-0.01, 0.01, 25.63], [-1.81, 3.62, 36.88], [-0.91, 1.81, 35.45], [-1.81, 3.62, 34.02], [-0.91, 1.81, 32.59], [-1.81, 3.62, 31.17], [-0.91, 1.82, 29.74], [-1.8, 3.62, 28.31], [-0.91, 1.83, 26.87], [-1.85, 3.6, 25.48], [-0.91, 6.33, 36.88], [-0.0, 4.52, 35.45], [-0.91, 6.33, 34.02], [-0.0, 4.52, 32.59], [-0.91, 6.33, 31.17], [-0.0, 4.52, 29.74], [-0.9, 6.32, 28.31], [-0.0, 4.52, 26.8], [-0.92, 6.36, 25.48], [1.8, 5.42, 36.88], [2.7, 3.62, 35.45], [1.8, 5.42, 34.02], [2.7, 3.62, 32.59], [1.8, 5.42, 31.17], [2.7, 3.62, 29.74], [1.79, 5.42, 28.31], [2.69, 3.62, 26.87], [1.84, 5.44, 25.48], [0.9, 2.72, 36.88], [-2.71, 5.42, 35.45], [0.9, 2.72, 34.02], [-2.71, 5.42, 32.59], [0.9, 2.72, 31.17], [-2.71, 5.43, 29.74], [0.89, 2.72, 28.31], [-2.69, 5.42, 26.87], [0.92, 2.68, 25.48]], "largest_force_eV_per_A": 0.047}, "run_times": ["structure search with the learned potential PET-MAD and D3 (69 atoms): 63 s on 16 vCPUs (Intel Xeon).", "r²SCAN+rVV10 potentials and edges of a bulk crystal in our DFT code (2 atoms): 7 s on 16 vCPUs (Intel Xeon).", "HSE06 band edges of a bulk crystal in our DFT code (2 atoms): 5 s on 16 vCPUs (AMD EPYC).", "r²SCAN+rVV10 relaxation of a slab in our DFT code, 3 runs (24 to 69 atoms): 37 to 1,700 s each on 16 vCPUs (Intel Xeon).", "r²SCAN+rVV10 single point of a slab in our DFT code, 3 runs (24 to 69 atoms): 30 to 908 s each on 16 vCPUs (AMD EPYC, Intel Xeon)."]}